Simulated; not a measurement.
{"material": "Pnma MoO₃(100) on P-4m2 InGaP₂(100) [zincblende (110)]", "family": "junctions of semiconductors and insulators", "design": {"substrate": "InGaP2", "film": "MoO3", "fit": 1}, "method": "One abrupt interface between two stoichiometric slabs in vacuum, at 0 K, with the film strained to the substrate. Indices are on the axes of each space group's standard setting. Each crystal was relaxed beforehand in r²SCAN+rVV10 in VASP. The learned potential PET-MAD ranked its faces and endings, and with D3 chose the arrangement, and but for magnetic metals and some other magnets set the film's thinning and inner displacements and each slab's far face, which DFT holds as they are. r²SCAN+rVV10 in our DFT code (PAW, 480 eV, dipole correction) relaxed up to 6 Å on each side of the interface, and the same atoms of each slab alone, for up to three pairs of endings. The values are those of the pair with the highest work of separation less the cost of its two cuts, which is the potential's less what the bare slabs gain in DFT. Band edges are those of the unstrained bulk crystals in HSE06, plus any spin–orbit shift from r²SCAN in VASP, lined up by the atoms' potentials in each slab's middle, and followed to the interface along any field there.", "check_against_measurements": {"summary": "The valence offsets were compared with published measurements on 103 pairs, whatever face was measured, and the conduction offsets on 40, many of them derived from measured gaps. They were 0.91 and 0.93 eV off (root mean square). Half of the valence offsets were within 0.38 eV, but 19 missed by over 1 eV, and the worst by 3.9 eV. Sorted afterwards, those with a face that is said to be made neutral by a partly filled plane, or with a warning of a field, did no better than predicting no change, and those with a gap of over 6 eV were about 1.2 eV off. The work and the dipole are unchecked. About a fifth of the library was added after this comparison: most of its magnets, ordered alloys and semimetals, every crystal of over 24 atoms, and those with Pr, Nd or a noble gas.", "properties": {"valence offset": {"bar": "missed, with a mean error in a change of 0.92 eV, against a bar of 0.35 and 1.76 for predicting no change", "least_change_taken_as_resolved": "0.95 eV"}, "conduction offset": {"bar": "missed, with a mean error in a change of 0.70 eV, against a bar of 0.35 and 1.42 for predicting no change", "least_change_taken_as_resolved": "0.95 eV"}}}, "warnings": ["Under this face, InGaP₂'s ordered cell has planes with unlike shares of In and Ga, where a random alloy's are alike. So its bare levels and the values belong to this ordering and ending, and needn't be the alloy's.", "InGaP₂ is a small ordered cell, which stands for a crystal whose mixed atoms are usually disordered. Its gap and band edges may differ from a random one's by a few tenths of an eV.", "Nothing tests how far the two crystals would react in time, or whether this interface could be grown. Other faces, endings or oxygen contents can give very different values."], "caution": "Some of these results are doubtful; see the notes after them.", "substrate": {"formula": "InGaP2", "space_group": "P-4m2", "lattice_lengths_A": [3.985, 3.985, 5.709], "face": "(100)", "cells_in_the_ending": 1, "outer_planes_before_relaxing": "InP, GaP at 2.0 Å", "on_the_relaxed_bare_face": "each element's outermost atom lies at a depth of 0.0 Å for P, 0.6 Å for In and 2.1 Å for Ga", "hse06_gap_eV": 1.78, "r2scan_rvv10_gap_without_spin_orbit_coupling_eV": 1.39, "spin_orbit_coupling_included": true, "bare_ionisation_energy_eV": 5.42, "bare_electron_affinity_eV": 3.64}, "film": {"formula": "MoO3", "space_group": "Pnma", "lattice_lengths_A": [13.616, 3.687, 3.901], "face": "(100)", "cells_in_the_ending": 1, "outer_planes_before_relaxing": "O, MoO at 1.8 Å, O at 2.2 Å", "on_the_relaxed_bare_face": "each element's outermost atom lies at a depth of 0.0 Å for O and 1.7 Å for Mo", "note": "The lattice lengths are the unstrained crystal's, and the bare levels the strained film's.", "hse06_gap_eV": 3.2, "r2scan_rvv10_gap_without_spin_orbit_coupling_eV": 2.25, "spin_orbit_coupling_included": true, "bare_ionisation_energy_eV": 9.55, "bare_electron_affinity_eV": 6.35}, "fit": "3 cells of MoO₃(100) on 2 of InGaP₂(100), with [001] along [010], in 45.5 Å² and 120 atoms; the film is strained by +3.2% and +2.1% in the plane and −2.3% along its normal", "values": {"valence_offset_eV": -2.95, "conduction_offset_eV": -1.53, "work_of_separation_J_per_m2": 0.44, "shortest_distance_across_A": 2.29, "interface_dipole_eV": 1.17, "alignment": "staggered (type II), with the lower conduction edge in MoO₃ and the higher valence edge in InGaP₂"}, "standard_errors": {"valence_offset_eV": 0.2, "conduction_offset_eV": 0.2, "interface_dipole_eV": 0.2}, "definitions": {"valence_offset_eV": "The film's valence edge less the substrate's.", "conduction_offset_eV": "The film's conduction edge less the substrate's.", "work_of_separation_J_per_m2": "The energy to part the interface into two relaxed slabs, with the film still strained.", "shortest_distance_across_A": "The shortest distance between an atom of the substrate and one of the film.", "interface_dipole_eV": "How far joining raises the film's levels against the substrate's, from where a common vacuum level puts them.", "standard_errors": "Rough allowances for tied endings, a field in a slab, charge in r²SCAN's bands or a semimetal's gap on the k-mesh. They aren't statistical, and leave out the method's own error."}, "search": ["the learned potential PET-MAD, with D3's dispersion, relaxed 32 placings of 2 pairs of endings, and has a work of separation of 0.56 J/m² for this one", "InGaP₂ ends, before relaxing and in one cell of its face, in InP, GaP at 2.0 Å", "MoO₃ ends, before relaxing and in one cell of its face, in O, MoO at 1.8 Å, O at 2.2 Å", "InGaP₂'s indices are on its ordered cell's axes, and its (100) is the (110) face of its parent zincblende"], "other_endings": ["in the same DFT with InGaP₂ ending in GaP, InP at 2.0 Å, which ranks 0.02 J/m² behind: valence offset −2.89 eV, conduction offset −1.47 eV, dipole +0.90 eV and work of separation 0.41 J/m², with a bare ionisation energy of 5.76 eV for InGaP₂ and O–Ga nearest across (its joined cell's furthest atom, of Ga, moved 0.55 Å; less sure, for charge in r²SCAN's own bands)"], "bonding": "shortest distance across 2.29 Å (O–In, the film's atom first); contacts within 1.17 times their covalent radii and 0.7 Å of both atoms' shortest: O–In 4.4 per nm² at 2.29–2.34 Å", "structure": {"cell_A": [[3.985, 0.0, 0.0], [0.0, 11.418, 0.0], [0.0, 0.0, 57.6]], "symbols": "Ga P In P Ga P In P Ga P In P Ga P In P Ga P In P Ga P In P Ga P In P Ga P In P Ga P In P Ga P In P Ga P In P Ga P In P O Mo O O O O Mo O O Mo O O O O Mo O O Mo O O O O Mo O O Mo O O O O Mo O O Mo O O O O Mo O O Mo O O O O Mo O O Mo O O O O Mo O O Mo O O O O Mo O O Mo O O O O Mo O", "substrate_atoms": 48, "positions_from_the_learned_potential_A": [[1.99, 2.5, 7.75], [3.98, 1.45, 7.06], [0.0, 0.02, 9.2], [1.99, 4.18, 9.37], [1.99, 2.84, 11.34], [0.0, 1.52, 11.28], [0.0, 0.0, 13.3], [1.99, 4.16, 13.3], [1.99, 2.85, 15.3], [0.0, 1.55, 15.3], [0.0, 0.0, 17.29], [1.99, 4.16, 17.29], [1.99, 2.85, 19.28], [0.0, 1.55, 19.28], [0.0, 0.0, 21.27], [1.99, 4.16, 21.27], [1.99, 2.85, 23.26], [0.0, 1.55, 23.26], [3.98, 0.06, 25.32], [1.99, 4.1, 25.26], [1.99, 2.91, 27.39], [3.98, 1.56, 27.38], [3.98, 11.0, 29.0], [1.98, 4.19, 29.33], [1.99, 8.21, 7.75], [3.98, 7.16, 7.06], [0.0, 5.73, 9.2], [1.99, 9.89, 9.37], [1.99, 8.55, 11.34], [0.0, 7.23, 11.28], [0.0, 5.71, 13.3], [1.99, 9.87, 13.3], [1.99, 8.56, 15.3], [0.0, 7.26, 15.3], [0.0, 5.71, 17.29], [1.99, 9.87, 17.29], [1.99, 8.56, 19.28], [0.0, 7.26, 19.28], [0.0, 5.71, 21.27], [1.99, 9.87, 21.27], [1.99, 8.56, 23.26], [0.0, 7.26, 23.26], [3.98, 5.66, 25.26], [1.99, 9.91, 25.2], [1.99, 8.58, 27.17], [3.98, 7.28, 27.17], [3.98, 5.63, 29.06], [1.99, 9.55, 29.25], [0.15, 5.09, 50.54], [0.38, 5.08, 48.89], [2.11, 5.09, 48.72], [0.08, 6.99, 48.4], [0.01, 5.09, 46.62], [1.98, 6.99, 46.33], [3.7, 7.0, 46.14], [3.91, 7.0, 44.48], [1.92, 5.09, 43.9], [1.71, 5.09, 42.24], [3.97, 5.06, 42.06], [2.01, 6.98, 41.76], [2.08, 5.09, 39.98], [0.11, 7.02, 39.68], [2.37, 6.97, 39.5], [2.17, 6.96, 37.83], [0.18, 5.06, 37.26], [0.38, 5.07, 35.6], [2.11, 5.1, 35.39], [0.08, 6.99, 35.0], [0.02, 5.07, 33.3], [2.0, 6.97, 32.92], [3.71, 6.93, 32.79], [3.96, 6.76, 31.09], [0.15, 8.9, 50.54], [0.38, 8.89, 48.89], [2.11, 8.89, 48.72], [0.08, 10.8, 48.4], [0.01, 8.9, 46.62], [1.98, 10.8, 46.33], [3.7, 10.81, 46.14], [3.91, 10.8, 44.48], [1.92, 8.9, 43.9], [1.71, 8.89, 42.24], [3.97, 8.86, 42.06], [2.01, 10.79, 41.76], [2.08, 8.89, 39.98], [0.11, 10.82, 39.68], [2.37, 10.77, 39.5], [2.17, 10.77, 37.83], [0.18, 8.87, 37.26], [0.38, 8.85, 35.61], [2.11, 8.85, 35.38], [0.1, 10.73, 35.05], [0.01, 8.86, 33.11], [1.98, 10.76, 33.02], [3.7, 10.77, 32.91], [3.96, 11.17, 31.26], [0.15, 1.28, 50.54], [0.38, 1.28, 48.89], [2.11, 1.28, 48.72], [0.08, 3.19, 48.4], [0.01, 1.28, 46.62], [1.98, 3.19, 46.33], [3.7, 3.19, 46.14], [3.91, 3.19, 44.48], [1.92, 1.29, 43.9], [1.71, 1.28, 42.24], [3.97, 1.25, 42.06], [2.01, 3.18, 41.76], [2.08, 1.28, 39.98], [0.11, 3.21, 39.68], [2.37, 3.16, 39.5], [2.17, 3.16, 37.83], [0.18, 1.25, 37.26], [0.41, 1.27, 35.61], [2.13, 1.24, 35.43], [0.1, 3.18, 35.13], [3.98, 1.26, 33.46], [1.97, 3.18, 33.05], [3.7, 3.12, 32.91], [3.94, 2.9, 31.26]], "relaxed_positions_A": [[1.99, 2.5, 7.75], [3.98, 1.45, 7.06], [0.0, 0.02, 9.2], [1.99, 4.18, 9.37], [1.99, 2.84, 11.34], [0.0, 1.52, 11.28], [0.0, 0.0, 13.3], [1.99, 4.16, 13.3], [1.99, 2.85, 15.3], [0.0, 1.55, 15.3], [0.0, 0.0, 17.29], [1.99, 4.16, 17.29], [1.99, 2.85, 19.28], [0.0, 1.55, 19.28], [0.0, 0.0, 21.27], [1.99, 4.16, 21.27], [1.99, 2.85, 23.26], [0.0, 1.55, 23.26], [3.98, 0.07, 25.32], [1.99, 4.11, 25.27], [1.98, 2.92, 27.39], [3.97, 1.57, 27.4], [3.97, 10.98, 28.96], [1.97, 4.23, 29.35], [1.99, 8.21, 7.75], [3.98, 7.16, 7.06], [0.0, 5.73, 9.2], [1.99, 9.89, 9.37], [1.99, 8.55, 11.34], [0.0, 7.23, 11.28], [0.0, 5.71, 13.3], [1.99, 9.87, 13.3], [1.99, 8.56, 15.3], [0.0, 7.26, 15.3], [0.0, 5.71, 17.29], [1.99, 9.87, 17.29], [1.99, 8.56, 19.28], [0.0, 7.26, 19.28], [0.0, 5.71, 21.27], [1.99, 9.87, 21.27], [1.99, 8.56, 23.26], [0.0, 7.26, 23.26], [3.98, 5.65, 25.23], [1.99, 9.92, 25.22], [1.98, 8.59, 27.19], [3.97, 7.29, 27.14], [3.96, 5.66, 29.05], [1.98, 9.54, 29.29], [0.16, 5.08, 50.5], [0.38, 5.07, 48.85], [2.11, 5.08, 48.68], [0.09, 6.98, 48.36], [0.02, 5.08, 46.58], [1.98, 6.98, 46.29], [3.71, 6.99, 46.1], [3.92, 6.99, 44.44], [1.93, 5.08, 43.86], [1.72, 5.08, 42.2], [3.98, 5.05, 42.02], [2.02, 6.97, 41.72], [2.08, 5.08, 39.94], [0.12, 7.01, 39.64], [2.38, 6.96, 39.45], [2.17, 6.95, 37.79], [0.18, 5.05, 37.22], [0.4, 5.06, 35.56], [2.13, 5.08, 35.38], [0.11, 6.96, 35.02], [0.01, 5.06, 33.28], [2.0, 6.95, 32.91], [3.73, 6.94, 32.78], [3.95, 6.81, 31.08], [0.16, 8.89, 50.5], [0.38, 8.88, 48.85], [2.11, 8.88, 48.68], [0.09, 10.79, 48.36], [0.02, 8.89, 46.58], [1.98, 10.79, 46.29], [3.71, 10.8, 46.1], [3.92, 10.79, 44.44], [1.93, 8.89, 43.86], [1.72, 8.88, 42.2], [3.98, 8.85, 42.02], [2.02, 10.78, 41.72], [2.08, 8.88, 39.94], [0.12, 10.81, 39.64], [2.38, 10.76, 39.45], [2.17, 10.76, 37.79], [0.18, 8.86, 37.22], [0.4, 8.84, 35.56], [2.13, 8.84, 35.37], [0.12, 10.74, 35.05], [0.02, 8.84, 33.21], [2.0, 10.73, 33.01], [3.74, 10.78, 32.89], [3.98, 11.15, 31.25], [0.16, 1.27, 50.5], [0.38, 1.27, 48.85], [2.11, 1.27, 48.68], [0.09, 3.18, 48.36], [0.02, 1.27, 46.58], [1.98, 3.18, 46.29], [3.71, 3.18, 46.1], [3.92, 3.18, 44.44], [1.93, 1.28, 43.86], [1.72, 1.27, 42.2], [3.98, 1.24, 42.02], [2.02, 3.17, 41.72], [2.08, 1.27, 39.94], [0.12, 3.2, 39.64], [2.38, 3.15, 39.45], [2.17, 3.15, 37.79], [0.18, 1.24, 37.22], [0.43, 1.26, 35.57], [2.15, 1.24, 35.41], [0.13, 3.16, 35.11], [3.97, 1.25, 33.44], [1.98, 3.17, 33.02], [3.73, 3.12, 32.86], [3.94, 2.87, 31.22]], "largest_force_eV_per_A": 0.069}, "notes_on_the_results": {"warnings": ["In r²SCAN's narrower gaps the two crystals' bands overlap, so charge that passes between them may make the offsets too small."]}, "run_times": ["structure search with the learned potential PET-MAD and D3 (120 atoms): 452 s on 16 vCPUs (AMD EPYC).", "r²SCAN+rVV10 potentials and edges of a bulk crystal in our DFT code, 2 runs (4 to 16 atoms): 5 to 6 s each on 16 vCPUs (AMD EPYC).", "HSE06 band edges of a bulk crystal in our DFT code, 2 runs (4 to 16 atoms): 8 to 13 s each on 16 vCPUs (AMD EPYC, Intel Xeon).", "r²SCAN+rVV10 relaxation of a slab in our DFT code, 5 runs (48 to 120 atoms): 45 to 560 s each on 16 vCPUs (AMD EPYC).", "r²SCAN+rVV10 single point of a slab in our DFT code, 5 runs (48 to 120 atoms): 22 to 164 s each on 16 vCPUs (AMD EPYC)."]}